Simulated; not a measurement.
{"series": "A free film of polar orthorhombic (Pca2₁) HfO2 with (111) faces, 5 layers of cations thick, at its crystal's own lattice, with n × (O added as a peroxide) on each face of the cell", "what_changes": "the number n", "about": "These values are gathered from the members' own records, and the series may have further members that aren't given here. A pair of members is compared in the methods that have both. The methods disagree on it if two put it in opposite orders, each by more than any stated margin, and it's otherwise too close to tell if one is within that margin. Signs are counted likewise. A percentage is null where the mean size is within the margin. Agreement between methods doesn't show that they're right.", "quantities": [{"quantity": "the film's energy over the compound's usual crystal, against free O2 at 0 K, in meV per cation", "methods_and_checks": ["Single points, in VASP unless another code is named, on r²SCAN+rVV10 structures that the learned potential PET-MAD searched, at 0 K with static nuclei. One-shot HSE06 is HSE06's energy and levels on r²SCAN+rVV10's orbitals, without self-consistency. It hasn't been checked against measurements. A search with twice the effort, from another seed, found a lower form, by over 0.02 J/m², in 3 of 34 films with an ending or moved ions that keep their phase. The largest gain was 0.09 J/m², or 8% of their mean surface energy. The records give the forms so found, but a film with no such start may have missed as much."], "members": [{"member": "n = 1", "note": "Its faces have over 11 μC/cm² of uncancelled charge.", "r²SCAN+rVV10": 547.2, "r²SCAN": 501.1, "PBEsol": 465.5, "LDA": 493.8, "one-shot HSE06": 484.9}, {"member": "n = 4", "note": "Its faces have over 11 μC/cm² of uncancelled charge. The relaxation of the film didn't fully settle, and a force of 0.02 eV/Å is left. The gap of the film is closed in r²SCAN+rVV10, so electrons may have moved between its faces or into empty states. Its k-mesh is then too coarse, so its energies and the vacuum's step are unsure, and no band edge is given. A triplet of the film lies 0.65 eV lower in r²SCAN+rVV10. The values are those without spin.", "r²SCAN+rVV10": 720.4, "r²SCAN": 706.3, "PBEsol": 606.1, "LDA": 543.8}], "agreement": {"margin": 3.0, "all methods": {"on_each_member's_sign": {"agree": 2, "disagree": 0}, "on_each_pair's_order": {"agree": 1, "disagree": 0}}, "r²SCAN against r²SCAN+rVV10": {"on_each_member's_sign": {"agree": 2, "disagree": 0}, "on_each_pair's_order": {"agree": 1, "disagree": 0}, "mean_difference": -30.1, "mean_absolute_difference_as_percent_of_the_mean_size": 4.7, "mean_absolute_difference_in_changes_between_members_as_percent_of_their_mean_size": 18.5}, "PBEsol against r²SCAN+rVV10": {"on_each_member's_sign": {"agree": 2, "disagree": 0}, "on_each_pair's_order": {"agree": 1, "disagree": 0}, "mean_difference": -98.0, "mean_absolute_difference_as_percent_of_the_mean_size": 15.5, "mean_absolute_difference_in_changes_between_members_as_percent_of_their_mean_size": 18.8}, "LDA against r²SCAN+rVV10": {"on_each_member's_sign": {"agree": 2, "disagree": 0}, "on_each_pair's_order": {"agree": 1, "disagree": 0}, "mean_difference": -115.0, "mean_absolute_difference_as_percent_of_the_mean_size": 18.1, "mean_absolute_difference_in_changes_between_members_as_percent_of_their_mean_size": 71.1}}}, {"quantity": "the energy of the change from the bare film, against free O2 at 0 K, in eV for each (O added as a peroxide)", "methods_and_checks": ["Single points, in VASP unless another code is named, on r²SCAN+rVV10 structures that the learned potential PET-MAD searched, at 0 K with static nuclei. One-shot HSE06 is HSE06's energy and levels on r²SCAN+rVV10's orbitals, without self-consistency. It hasn't been checked against measurements. A search with twice the effort, from another seed, found a lower form, by over 0.02 J/m², in 3 of 34 films with an ending or moved ions that keep their phase. The largest gain was 0.09 J/m², or 8% of their mean surface energy. The records give the forms so found, but a film with no such start may have missed as much."], "members": [{"member": "n = 1", "note": "Its faces have over 11 μC/cm² of uncancelled charge.", "r²SCAN+rVV10": 0.081, "r²SCAN": 0.184, "PBEsol": 0.068, "LDA": -0.227, "one-shot HSE06": 0.327}, {"member": "n = 4", "note": "Its faces have over 11 μC/cm² of uncancelled charge. The relaxation of the film didn't fully settle, and a force of 0.02 eV/Å is left. The gap of the film is closed in r²SCAN+rVV10, so electrons may have moved between its faces or into empty states. Its k-mesh is then too coarse, so its energies and the vacuum's step are unsure, and no band edge is given. A triplet of the film lies 0.65 eV lower in r²SCAN+rVV10. The values are those without spin.", "r²SCAN+rVV10": 0.453, "r²SCAN": 0.559, "PBEsol": 0.369, "LDA": 0.069}], "agreement": {"margin": 0.03, "all methods": {"on_each_member's_sign": {"agree": 1, "disagree": 1}, "on_each_pair's_order": {"agree": 1, "disagree": 0}}, "r²SCAN against r²SCAN+rVV10": {"on_each_member's_sign": {"agree": 2, "disagree": 0}, "on_each_pair's_order": {"agree": 1, "disagree": 0}, "mean_difference": 0.105, "mean_absolute_difference_as_percent_of_the_mean_size": 39.1, "mean_absolute_difference_in_changes_between_members_as_percent_of_their_mean_size": 0.8}, "PBEsol against r²SCAN+rVV10": {"on_each_member's_sign": {"agree": 2, "disagree": 0}, "on_each_pair's_order": {"agree": 1, "disagree": 0}, "mean_difference": -0.0485, "mean_absolute_difference_as_percent_of_the_mean_size": 18.2, "mean_absolute_difference_in_changes_between_members_as_percent_of_their_mean_size": 19.1}, "LDA against r²SCAN+rVV10": {"on_each_member's_sign": {"agree": 1, "disagree": 1}, "on_each_pair's_order": {"agree": 1, "disagree": 0}, "mean_difference": -0.346, "mean_absolute_difference_as_percent_of_the_mean_size": 129.6, "mean_absolute_difference_in_changes_between_members_as_percent_of_their_mean_size": 20.4}}}, {"quantity": "the vacuum's level beside the polarisation's negative face, over that beside its positive one, in eV", "methods_and_checks": ["Single points, in VASP unless another code is named, on r²SCAN+rVV10 structures that the learned potential PET-MAD searched, at 0 K with static nuclei. One-shot HSE06 is HSE06's energy and levels on r²SCAN+rVV10's orbitals, without self-consistency. It hasn't been checked against measurements. A search with twice the effort, from another seed, found a lower form, by over 0.02 J/m², in 3 of 34 films with an ending or moved ions that keep their phase. The largest gain was 0.09 J/m², or 8% of their mean surface energy. The records give the forms so found, but a film with no such start may have missed as much."], "members": [{"member": "n = 1", "note": "Its faces have over 11 μC/cm² of uncancelled charge.", "r²SCAN+rVV10": 2.51, "r²SCAN": 2.52, "PBEsol": 2.3, "LDA": 2.29}, {"member": "n = 4", "note": "Its faces have over 11 μC/cm² of uncancelled charge. The relaxation of the film didn't fully settle, and a force of 0.02 eV/Å is left. The gap of the film is closed in r²SCAN+rVV10, so electrons may have moved between its faces or into empty states. Its k-mesh is then too coarse, so its energies and the vacuum's step are unsure, and no band edge is given. A triplet of the film lies 0.65 eV lower in r²SCAN+rVV10. The values are those without spin.", "r²SCAN+rVV10": -0.59, "r²SCAN": -0.58, "PBEsol": -0.48, "LDA": -0.47}], "agreement": {"margin": 0.05, "all methods": {"on_each_member's_sign": {"agree": 2, "disagree": 0}, "on_each_pair's_order": {"agree": 1, "disagree": 0}}, "r²SCAN against r²SCAN+rVV10": {"on_each_member's_sign": {"agree": 2, "disagree": 0}, "on_each_pair's_order": {"agree": 1, "disagree": 0}, "mean_difference": 0.01, "mean_absolute_difference_as_percent_of_the_mean_size": 0.6, "mean_absolute_difference_in_changes_between_members_as_percent_of_their_mean_size": 0.0}, "PBEsol against r²SCAN+rVV10": {"on_each_member's_sign": {"agree": 2, "disagree": 0}, "on_each_pair's_order": {"agree": 1, "disagree": 0}, "mean_difference": -0.05, "mean_absolute_difference_as_percent_of_the_mean_size": 10.3, "mean_absolute_difference_in_changes_between_members_as_percent_of_their_mean_size": 10.3}, "LDA against r²SCAN+rVV10": {"on_each_member's_sign": {"agree": 2, "disagree": 0}, "on_each_pair's_order": {"agree": 1, "disagree": 0}, "mean_difference": -0.05, "mean_absolute_difference_as_percent_of_the_mean_size": 11.0, "mean_absolute_difference_in_changes_between_members_as_percent_of_their_mean_size": 11.0}}}, {"quantity": "the polar shift in the film's middle, as a percentage of the crystal's", "methods_and_checks": ["Single points, in VASP unless another code is named, on r²SCAN+rVV10 structures that the learned potential PET-MAD searched, at 0 K with static nuclei. One-shot HSE06 is HSE06's energy and levels on r²SCAN+rVV10's orbitals, without self-consistency. It hasn't been checked against measurements. A search with twice the effort, from another seed, found a lower form, by over 0.02 J/m², in 3 of 34 films with an ending or moved ions that keep their phase. The largest gain was 0.09 J/m², or 8% of their mean surface energy. The records give the forms so found, but a film with no such start may have missed as much."], "members": [{"member": "n = 1", "note": "Its faces have over 11 μC/cm² of uncancelled charge.", "r²SCAN+rVV10": 73.0}, {"member": "n = 4", "note": "Its faces have over 11 μC/cm² of uncancelled charge. The relaxation of the film didn't fully settle, and a force of 0.02 eV/Å is left. The gap of the film is closed in r²SCAN+rVV10, so electrons may have moved between its faces or into empty states. Its k-mesh is then too coarse, so its energies and the vacuum's step are unsure, and no band edge is given. A triplet of the film lies 0.65 eV lower in r²SCAN+rVV10. The values are those without spin.", "r²SCAN+rVV10": 108.0}]}]}